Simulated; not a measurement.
{"property": "nucleation of a metal on a surface: a small cluster, flat against heaped", "metal": "Al", "atoms": 6, "substrate": "graphene", "series": ["Al clusters on graphene, by the number of atoms", "Clusters of 6 atoms on graphene, by the metal", "Clusters of 6 Al atoms, by the substrate"], "slab": "It's one free-standing layer. Its cell has 50 atoms.", "method": "Plane-wave PAW DFT, with a dipole correction, a 4×4 k-mesh and 0.05 eV of Gaussian smearing, from which the energies are extrapolated to none. r²SCAN+rVV10 (cutoff 450 eV) chose the structures. PBEsol (420 eV) and rev-vdW-DF2 (420 eV) relaxed those again wherever they give a value, with no wider search. Each of these has its own lattice constant. In the DFT code each final energy had a search for lower electronic states with collinear spins, which doesn't try every magnetic order. There is no spin–orbit, zero-point or thermal term, and no vibrations were calculated. The free atom is in each method's lowest state, which needn't be the real atom's.", "search": "The learned potentials PET-MAD-S v1.6.0 and PET-OMat-S v1.0.0 (with D3) and a third one relaxed 490 random, grown and altered starts, and any that split or came within 4.3 Å of its periodic image was dropped. r²SCAN+rVV10 at 450 eV on a 2×2 k-mesh shifted off Γ began to relax 22 of their low structures, and went on with 8, of which 4 had the full settings. A potential also chose some of the relaxations' steps, but every structure here ends on DFT's own forces (at most 0.06 eV/Å, or 0.08 in the other relaxed methods).", "definitions": "A cluster is heaped if an atom sits on top of others, or stands over 1.2 Å above one and clearly further from the slab, so an upright one counts. Any other is called flat, and can be tilted, puckered or even three-dimensional. Either may be a saddle. One under which a bond of the slab has parted counts apart, as reacted. Reactions, alloying and defects weren't searched for. But for their difference, the energies are of the lower of flat and heaped, and a positive binding is a gain.", "known_errors": "This method missed our own marks against measurements. In r²SCAN+rVV10, dimers' binding on metals had a median error of 47% (0.09 eV; always guessing the measured median gives 34%), too strong in 6 of 14, with the right sign in 10 of 11 changes over 0.1 eV. Lone atoms' binding, nearly all on metals, had a median error of 26% (0.53 eV; always guessing the measured median gives 15%), too strong in 21 of 26, with the right sign in 48 of 62 changes over 0.1 eV. Whether the flat cluster of six is the lower gave the observed wetting in 50 of 59 pairs, and wrongly said 'wets' in 9 and 'does not wet' in 0, while guessing that metals alone are wetted gets 50. No nitride, silica or passivated face was among these. A search of twice the effort from another seed, on 25 random pairs of this sort, ended over 0.1 eV lower for 8 of 129 structures and as much higher for 1 (by at most 1.2 eV, or 11% of that one's binding against free atoms). It found 6 forms that the first hadn't, and missed 3. With a denser mesh (and a metal one layer thicker) or a wider sheet, the binding per atom of 12 clusters of four against free atoms moved by at most 0.09 eV (2%). Heaped less flat moved by at most 0.11 eV (10% of its mean size), but for one case whose new search missed the lowest heap, by 2.0 eV.", "doubts": ["Some of these results are doubtful; see the notes after them."], "energies_eV": {"heaped less flat, for the whole cluster (positive if flat is lower)": {"r²SCAN+rVV10": -0.79, "PBEsol": -0.87, "rev-vdW-DF2": -0.45}, "binding per atom, against lone adatoms": {"r²SCAN+rVV10": 1.16, "PBEsol": 0.97, "rev-vdW-DF2": 0.88}, "binding of the last atom, against a lone adatom": {"r²SCAN+rVV10": 2.11, "PBEsol": 1.82, "rev-vdW-DF2": 1.63}, "energy per atom over the bulk metal": {"r²SCAN+rVV10": 1.57, "PBEsol": 1.57, "rev-vdW-DF2": 1.37}, "binding per atom, against free atoms": {"r²SCAN+rVV10": 2.17, "PBEsol": 2.23, "rev-vdW-DF2": 1.98}, "binding against two clusters, of 4 and 2 atoms": {"r²SCAN+rVV10": 3.78, "PBEsol": 3.67, "rev-vdW-DF2": 3.12}, "binding against two clusters, of 3 and 3 atoms": {"r²SCAN+rVV10": 3.9, "PBEsol": 3.85, "rev-vdW-DF2": 3.45}}, "agreement_on_the_sign": {"heaped less flat, for the whole cluster (positive if flat is lower)": "all 3 methods agree", "binding per atom, against lone adatoms": "all 3 methods agree"}, "structures_in_r²SCAN+rVV10": {"surface_cell_ang": [[12.27, 0.0], [6.14, 10.63]], "flat": {"shape": "planar", "raised_atoms": 0, "distances_between_neighbours_ang": [2.47, 2.48, 2.56, 2.57, 2.61, 2.62, 2.7, 2.88, 2.89], "each_atom's_nearest_in_the_slab_ang": ["C 3.79", "C 3.79", "C 3.57", "C 3.48", "C 3.48", "C 3.56"], "heights_over_the_clean_slab's_highest_atom_but_H_ang": [3.72, 3.72, 3.5, 3.36, 3.37, 3.49], "largest_move_of_a_slab_atom_but_H_ang": 0.04, "atoms'_Hirshfeld_moments_muB": [0.1, -0.1, -0.2, 0.2, -0.2, 0.2], "moment_of_the_cell_muB": 0.0, "work_function_eV": 4.36, "binding_within_the_cluster_lifted_off_and_frozen_eV": 11.41, "binding_of_that_frozen_cluster_to_the_slab_eV": 0.82, "distance_to_its_periodic_image_ang": 5.9, "atoms_from_its_middle_ang": ["Al -1.27 0.44 0.19", "Al 1.28 -0.44 0.20", "Al -1.13 -2.02 -0.03", "Al -1.23 3.03 -0.17", "Al 1.23 -3.03 -0.16", "Al 1.13 2.02 -0.03"], "nearest_slab_atoms_ang": ["C -0.61 2.48 -3.54", "C 0.61 -2.48 -3.54", "C -0.61 3.90 -3.53", "C 0.61 -3.90 -3.53", "C 0.61 1.77 -3.55", "C -0.61 -1.77 -3.55", "C 1.84 2.48 -3.54", "C -1.84 -2.48 -3.54", "C -1.84 1.77 -3.54", "C 1.84 -1.77 -3.54", "C -1.84 4.61 -3.53", "C 1.84 -4.61 -3.53", "C -1.84 0.35 -3.55", "C 1.84 -0.35 -3.55", "C -3.07 2.48 -3.53", "C 3.07 -2.48 -3.53", "C -0.61 -0.35 -3.56", "C 0.61 0.35 -3.56", "C -3.07 3.90 -3.53", "C 3.07 -3.90 -3.53"]}, "heaped": {"shape": "three-dimensional", "raised_atoms": 3, "distances_between_neighbours_ang": [2.54, 2.54, 2.7, 2.7, 2.7, 2.7, 2.71, 2.71, 2.71, 2.72, 2.86, 2.9], "each_atom's_nearest_in_the_slab_ang": ["C 3.70", "C 5.79", "C 3.52", "C 5.80", "C 5.51", "C 3.44"], "heights_over_the_clean_slab's_highest_atom_but_H_ang": [3.66, 5.7, 3.44, 5.67, 5.41, 3.41], "largest_move_of_a_slab_atom_but_H_ang": 0.05, "bader_charge_e": 0.06, "atoms'_Hirshfeld_moments_muB": [0.3, 0.4, 0.3, 0.4, 0.3, 0.3], "moment_of_the_cell_muB": 2.0, "work_function_eV": 4.51, "binding_within_the_cluster_lifted_off_and_frozen_eV": 12.55, "binding_of_that_frozen_cluster_to_the_slab_eV": 0.48, "distance_to_its_periodic_image_ang": 9.4, "atoms_from_its_middle_ang": ["Al 1.47 0.82 -0.89", "Al 1.22 -0.94 1.15", "Al 0.22 -1.56 -1.11", "Al -0.21 1.55 1.12", "Al -1.47 -0.83 0.87", "Al -1.22 0.96 -1.14"], "nearest_slab_atoms_ang": ["C -1.14 1.05 -4.58", "C 0.09 -1.08 -4.59", "C 1.32 -1.79 -4.57", "C -2.37 0.34 -4.57", "C 1.31 1.05 -4.58", "C -1.14 -1.79 -4.57", "C 0.09 0.34 -4.59", "C -1.14 2.47 -4.57", "C 2.54 0.34 -4.57"]}}, "lone_adatom": {"binding_against_the_free_atom_eV": {"r²SCAN+rVV10": 1.01, "PBEsol": 1.26, "rev-vdW-DF2": 1.11}, "in_r²SCAN+rVV10": {"each_atom's_nearest_in_the_slab_ang": ["C 2.53, C 2.53, C 2.53, C 2.53, C 2.54, C 2.54"], "heights_over_the_clean_slab's_highest_atom_but_H_ang": [2.08], "largest_move_of_a_slab_atom_but_H_ang": 0.02, "bader_charge_e": 0.84, "atoms'_Hirshfeld_moments_muB": [0.0], "moment_of_the_cell_muB": 0.0, "work_function_eV": 3.13}}, "free_atom's_unpaired_electrons": {"r²SCAN+rVV10": 1.0, "PBEsol": 1.0, "rev-vdW-DF2": 1.0}, "bulk_metal_cohesive_energy_eV": {"r²SCAN+rVV10": 3.74, "PBEsol": 3.81, "rev-vdW-DF2": 3.35}, "clean_slab_in_r²SCAN+rVV10": {"work_function_eV": 4.27}, "other_runs": "Those of the lone adatom, the clean slab and the other references are in this pair's record of two atoms, and each smaller cluster's in its own.", "notes_on_the_results": {"doubts": ["With 5 Al a learned potential gave a lower structure that came too near its periodic image, such as an endless chain, so a larger cell may hold a lower and longer shape.", "The program questioned the state or energy of the heaped cluster in r²SCAN+rVV10 (unconfirmed_state) and the heaped cluster in rev-vdW-DF2 (unconfirmed_state)."]}, "run_times": ["relaxations with a learned potential, and not DFT, 5 runs (56 atoms): 1 to 27 s each on one shared H100.", "search for a cluster's structures on the learned potential PET-MAD-S v1.6.0 (56 atoms): 331 s on 8 vCPUs (AMD EPYC).", "search for a cluster's structures on the learned potential PET-OMat-S v1.0.0 (56 atoms): 376 s on 8 vCPUs (AMD EPYC).", "r²SCAN+rVV10 points of a first look at a cluster, in the DFT code, 7 runs (56 atoms): 65 to 353 s each on 8 vCPUs (AMD EPYC, Intel Xeon).", "r²SCAN+rVV10 points of a first look at a cluster (first steps chosen on PET-MAD-S v1.6.0, corrected to them), in the DFT code, 5 runs (56 atoms): 64 to 165 s each on 8 vCPUs (AMD EPYC, Intel Xeon).", "r²SCAN+rVV10 points of a first look at a cluster (first steps chosen on PET-OMat-S v1.0.0, corrected to them), in the DFT code, 10 runs (56 atoms): 68 to 188 s each on 8 vCPUs (AMD EPYC, Intel Xeon).", "r²SCAN+rVV10 points that relax a cluster (first steps chosen on PET-OMat-S v1.0.0, corrected to them), in the DFT code, 3 runs (56 atoms): 90 to 223 s each on 8 vCPUs (AMD EPYC, Intel Xeon).", "r²SCAN+rVV10 points that relax a cluster, in the DFT code, 2 runs (56 atoms): 98 to 118 s each on 8 vCPUs (AMD EPYC, Intel Xeon).", "r²SCAN+rVV10 points that relax a cluster (first steps chosen on PET-MAD-S v1.6.0, corrected to them), in the DFT code (56 atoms): 175 s on 8 vCPUs (AMD EPYC).", "r²SCAN+rVV10 points that relax a cluster, with the search for lower states, in the DFT code, 3 runs (56 atoms): 275 to 687 s each on 16 vCPUs (AMD EPYC, Intel Xeon).", "r²SCAN+rVV10 points that relax a cluster, with the search for lower states (first steps chosen on PET-OMat-S v1.0.0, corrected to them), in the DFT code (56 atoms): 284 s on 16 vCPUs (AMD EPYC).", "PBEsol points that relax a cluster, with the search for lower states, in the DFT code (56 atoms): 133 s on 16 vCPUs (AMD EPYC).", "rev-vdW-DF2 points that relax a cluster, with the search for lower states, in the DFT code (56 atoms): 106 s on 16 vCPUs (AMD EPYC).", "r²SCAN+rVV10 single points of a cluster lifted off its slab, with the search for lower states, in the DFT code, 2 runs (6 atoms): 55 to 80 s each on 8 vCPUs (AMD EPYC).", "PBEsol points that relax a cluster, with the search for lower states (first steps chosen on PET-OMat-S v1.0.0, corrected to them), in the DFT code (56 atoms): 204 s on 16 vCPUs (Intel Xeon).", "rev-vdW-DF2 points that relax a cluster, with the search for lower states (first steps chosen on PET-OMat-S v1.0.0, corrected to them), in the DFT code (56 atoms): 192 s on 16 vCPUs (AMD EPYC)."]}